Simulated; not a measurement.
{"material": "Pm-3m SrMnO₃(110) on F-43m AlSb(110)", "family": "junctions of semiconductors and insulators", "design": {"substrate": "AlSb", "film": "SrMnO3", "fit": 1}, "method": "One abrupt interface between two stoichiometric slabs in vacuum, at 0 K, with the film strained to the substrate. Indices are on the axes of each space group's standard setting. Each crystal was relaxed beforehand in r²SCAN+rVV10 in VASP. The learned potential PET-MAD ranked its faces and endings, and with D3 chose the arrangement, and but for magnetic metals and some other magnets set the film's thinning and inner displacements and each slab's far face, which DFT holds as they are. r²SCAN+rVV10 in our DFT code (PAW, 480 eV, dipole correction) relaxed up to 6 Å on each side of the interface, and the same atoms of each slab alone, for up to three pairs of endings. The values are those of the pair with the highest work of separation less the cost of its two cuts, which is the potential's less what the bare slabs gain in DFT. Band edges are those of the unstrained bulk crystals in HSE06, plus any spin–orbit shift from r²SCAN in VASP, lined up by the atoms' potentials in each slab's middle, and followed to the interface along any field there.", "check_against_measurements": {"summary": "The valence offsets were compared with published measurements on 103 pairs, whatever face was measured, and the conduction offsets on 40, many of them derived from measured gaps. They were 0.91 and 0.93 eV off (root mean square). Half of the valence offsets were within 0.38 eV, but 19 missed by over 1 eV, and the worst by 3.9 eV. Sorted afterwards, those with a face that is said to be made neutral by a partly filled plane, or with a warning of a field, did no better than predicting no change, and those with a gap of over 6 eV were about 1.2 eV off. The work and the dipole are unchecked. About a fifth of the library was added after this comparison: most of its magnets, ordered alloys and semimetals, every crystal of over 24 atoms, and those with Pr, Nd or a noble gas.", "properties": {"valence offset": {"bar": "missed, with a mean error in a change of 0.92 eV, against a bar of 0.35 and 1.76 for predicting no change", "least_change_taken_as_resolved": "0.95 eV"}, "conduction offset": {"bar": "missed, with a mean error in a change of 0.70 eV, against a bar of 0.35 and 1.42 for predicting no change", "least_change_taken_as_resolved": "0.95 eV"}}}, "known_limit": "Our DFT code often warns that a k-mesh, which is shifted off Γ, lacks the crystal's symmetry. For 107 bulk crystals with that warning, the HSE06 gaps were within 0.1 eV of VASP's. Its effect on the slabs is untested.", "warnings": ["HSE06 can miss a magnet's gap by over 1 eV. It makes those of iron(III)'s and chromium(III)'s oxides too wide, and those of manganese(II)'s compounds too narrow.", "Nothing tests how far the two crystals would react in time, or whether this interface could be grown. Other faces, endings or oxygen contents can give very different values."], "caution": "Some of these results are doubtful; see the notes after them.", "substrate": {"formula": "AlSb", "space_group": "F-43m", "lattice_lengths_A": [6.165, 6.165, 6.165], "face": "(110)", "cells_in_the_ending": 1, "outer_planes_before_relaxing": "AlSb, AlSb at 2.2 Å", "on_the_relaxed_bare_face": "each element's outermost atom lies at a depth of 0.0 Å for Sb and 0.8 Å for Al", "hse06_gap_eV": 1.55, "r2scan_rvv10_gap_without_spin_orbit_coupling_eV": 1.45, "spin_orbit_coupling_included": true, "bare_ionisation_energy_eV": 5.07, "bare_electron_affinity_eV": 3.51}, "film": {"formula": "SrMnO3", "space_group": "Pm-3m", "lattice_lengths_A": [3.789, 3.789, 3.789], "face": "(110)", "cells_in_the_ending": 1, "outer_planes_before_relaxing": "O₂, Sr₂Mn₂O₂ at 1.3 Å, O₄ at 2.7 Å (the cut goes through a plane of O₄, and leaves it partly filled, with O₂)", "on_the_relaxed_bare_face": "each element's outermost atom lies at a depth of 0.0 Å for O, 1.0 Å for Mn and 1.1 Å for Sr", "space_group_note": "The group is that without the spins. The cell was relaxed in a magnetic order of lower symmetry.", "note": "The lattice lengths are the unstrained crystal's, and the bare levels the strained film's.", "hse06_gap_eV": 1.95, "r2scan_rvv10_gap_without_spin_orbit_coupling_eV": 0.97, "spin_orbit_coupling_included": false, "bare_ionisation_energy_eV": 7.29, "bare_electron_affinity_eV": 5.34}, "fit": "2 cells of SrMnO₃(110) on 3 of AlSb(110), with [001] along [1-1-2], in 80.6 Å² and 246 atoms; the film is strained by −0.4% and −0.4% in the plane and +0.3% along its normal", "values": {"valence_offset_eV": -1.56, "conduction_offset_eV": -1.16, "work_of_separation_J_per_m2": 2.1, "shortest_distance_across_A": 1.72, "interface_dipole_eV": 0.67, "alignment": "staggered (type II), with the lower conduction edge in SrMnO₃ and the higher valence edge in AlSb"}, "standard_errors": {}, "definitions": {"valence_offset_eV": "The film's valence edge less the substrate's.", "conduction_offset_eV": "The film's conduction edge less the substrate's.", "work_of_separation_J_per_m2": "The energy to part the interface into two relaxed slabs, with the film still strained.", "shortest_distance_across_A": "The shortest distance between an atom of the substrate and one of the film.", "interface_dipole_eV": "How far joining raises the film's levels against the substrate's, from where a common vacuum level puts them."}, "search": ["the learned potential PET-MAD, with D3's dispersion, relaxed 32 placings, and has a work of separation of 1.53 J/m² for this one", "AlSb ends, before relaxing and in one cell of its face, in AlSb, AlSb at 2.2 Å", "SrMnO₃ ends, before relaxing and in one cell of its face, in O₂, Sr₂Mn₂O₂ at 1.3 Å, O₄ at 2.7 Å (the cut goes through a plane of O₄, and leaves it partly filled, with O₂)", "the potential has no spin, and was given Ge in place of Mn"], "other_endings": [], "bonding": "shortest distance across 1.72 Å (O–Al, the film's atom first); contacts within 1.17 times their covalent radii and 0.7 Å of both atoms' shortest: O–Al 5.0 per nm² at 1.72–1.80 Å, O–Sb 1.2 per nm² at 2.01 Å, Sr–Sb 1.2 per nm² at 3.63 Å", "magnetism": ["bulk SrMnO₃ is antiferromagnetic, with 2.7 µB on Mn, which came lowest from 4 collinear starts in VASP's r²SCAN before it was relaxed, by 11 meV for each magnetic atom; longer and non-collinear orders weren't tried, and the real crystal's may differ", "in our DFT code's spheres, which differ from VASP's, its magnetic atoms nearest the interface have 2.4 to 3.6 µB on Mn, against 1.7 to 2.8 µB on Mn at the bare face; inside the slab they have 2.4 µB on Mn", "SrMnO₃'s cells are counted as magnetic ones, and its slab's moments needn't cancel", "SrMnO₃'s edges leave out spin–orbit coupling", "with spins started as in the bulk, the joined cell has −2.0 µB, and its parts 1.7"], "moments_of_the_structures_atoms_bohr_magnetons": [-0.0, -0.0, -0.0, -0.0, 0.0, -0.0, -0.0, -0.0, 0.0, -0.0, 0.0, -0.0, 0.0, -0.0, -0.0, -0.0, -0.0, -0.01, -0.02, -0.05, 0.0, -0.0, -0.0, -0.0, -0.0, -0.0, -0.0, -0.0, -0.0, -0.0, -0.0, -0.0, -0.0, -0.0, 0.0, -0.0, -0.01, -0.0, -0.0, -0.02, -0.01, -0.02, 0.0, -0.23, -0.0, -0.0, -0.0, -0.0, 0.0, -0.0, -0.0, -0.0, 0.0, -0.0, -0.0, -0.0, -0.0, -0.0, -0.01, -0.0, -0.0, -0.02, -0.01, -0.02, 0.0, -0.22, 0.09, -0.09, -0.0, 2.22, 0.0, -0.0, -2.22, 0.0, -0.02, -0.01, 0.02, 0.01, 0.0, 2.34, 0.0, -0.0, -2.34, 0.0, 0.01, -0.01, -0.01, 0.01, -0.0, 2.38, -0.0, 0.0, -2.38, -0.0, -0.01, 0.01, 0.01, -0.01, 0.0, 2.37, 0.0, 0.0, -2.37, 0.0, 0.0, -0.0, -0.0, 0.0, 0.0, 2.38, 0.0, 0.0, -2.38, -0.0, 0.0, 0.0, -0.0, 0.0, -0.0, 2.37, 0.0, -0.0, -2.37, 0.0, 0.0, 0.0, -0.0, -0.0, -0.0, 2.39, -0.01, 0.0, -2.38, -0.0, 0.01, 0.01, 0.0, -0.01, -0.0, 2.27, -0.0, 0.0, -2.25, 0.0, 0.01, 0.03, -0.01, -0.01, -0.0, 2.92, -0.02, -0.0, -3.62, -0.02, 0.01, -0.0, 0.09, -0.09, -0.0, 2.22, 0.0, -0.0, -2.22, 0.0, -0.02, -0.01, 0.02, 0.01, 0.0, 2.34, 0.0, -0.0, -2.34, 0.0, 0.01, -0.01, -0.01, 0.01, 0.0, 2.38, -0.0, 0.0, -2.38, -0.0, -0.01, 0.01, 0.01, -0.01, -0.0, 2.37, 0.0, -0.0, -2.37, 0.0, 0.0, -0.0, -0.0, 0.0, 0.0, 2.38, -0.0, 0.0, -2.38, -0.0, -0.0, 0.0, -0.0, -0.0, 0.0, 2.37, 0.0, 0.0, -2.37, 0.0, 0.0, 0.0, -0.0, -0.0, 0.0, 2.39, 0.0, 0.0, -2.41, 0.0, 0.01, 0.01, -0.0, -0.01, -0.0, 2.3, 0.0, -0.0, -2.25, -0.0, 0.02, 0.0, -0.02, -0.01, -0.0, 3.03, -0.01, -0.0, -2.4, -0.01, -0.0, -0.03], "structure": {"cell_A": [[4.359, 6.165, 0.0], [-8.719, 6.165, 0.0], [0.0, 0.0, 61.44]], "symbols": "Al Sb Al Sb Al Sb Al Sb Al Sb Al Sb Al Sb Al Sb Al Sb Al Sb Al Sb Al Sb Al Sb Al Sb Al Sb Al Sb Al Sb Al Sb Al Sb Al Sb Al Sb Al Sb Al Sb Al Sb Al Sb Al Sb Al Sb Al Sb Al Sb Al Sb Al Sb Al Sb Al Sb O O Sr Mn O Sr Mn O O O O O Sr Mn O Sr Mn O O O O O Sr Mn O Sr Mn O O O O O Sr Mn O Sr Mn O O O O O Sr Mn O Sr Mn O O O O O Sr Mn O Sr Mn O O O O O Sr Mn O Sr Mn O O O O O Sr Mn O Sr Mn O O O O O Sr Mn O Sr Mn O O O O O Sr Mn O Sr Mn O O O O O Sr Mn O Sr Mn O O O O O Sr Mn O Sr Mn O O O O O Sr Mn O Sr Mn O O O O O Sr Mn O Sr Mn O O O O O Sr Mn O Sr Mn O O O O O Sr Mn O Sr Mn O O O O O Sr Mn O Sr Mn O O O O O Sr Mn O Sr Mn O O O", "substrate_atoms": 66, "positions_from_the_learned_potential_A": [[-4.37, 6.65, 7.7], [-2.18, 7.9, 6.89], [-2.18, 9.22, 9.22], [-4.36, 10.77, 9.36], [-4.36, 6.19, 11.52], [-2.18, 7.74, 11.47], [-2.18, 9.25, 13.67], [-4.36, 10.79, 13.67], [-4.36, 6.17, 15.85], [-2.18, 7.71, 15.85], [-2.18, 9.25, 18.03], [-4.36, 10.79, 18.03], [-4.36, 6.17, 20.21], [-2.18, 7.71, 20.21], [-2.18, 9.25, 22.39], [-4.36, 10.79, 22.39], [-4.43, 6.17, 24.56], [-2.22, 7.66, 24.58], [-2.41, 9.31, 26.7], [-4.37, 11.05, 27.0], [-4.55, 5.66, 28.83], [-2.43, 7.36, 28.58], [-0.01, 0.49, 7.7], [-6.54, 7.9, 6.89], [-6.54, 9.22, 9.22], [0.0, 4.61, 9.36], [-0.0, 0.02, 11.52], [-6.54, 7.74, 11.47], [-6.54, 9.25, 13.67], [0.0, 4.62, 13.67], [0.0, 0.0, 15.85], [-6.54, 7.71, 15.85], [-6.54, 9.25, 18.03], [0.0, 4.62, 18.03], [-8.72, 6.17, 20.21], [-6.54, 7.71, 20.21], [2.18, 3.08, 22.39], [0.0, 4.62, 22.39], [-4.31, 12.27, 24.65], [-6.55, 7.76, 24.56], [-6.35, 9.3, 26.75], [0.09, 4.6, 26.83], [0.03, 0.84, 29.44], [-6.22, 7.67, 28.77], [-0.01, 6.65, 7.7], [-2.18, 1.73, 6.89], [-2.18, 3.06, 9.22], [-4.36, 4.61, 9.36], [-0.0, 6.19, 11.52], [-2.18, 1.57, 11.47], [-2.18, 3.08, 13.67], [-4.36, 4.62, 13.67], [0.0, 6.17, 15.85], [-2.18, 1.54, 15.85], [-2.18, 3.08, 18.03], [-4.36, 4.62, 18.03], [0.0, 6.17, 20.21], [-2.18, 1.54, 20.21], [-2.18, 3.08, 22.39], [-4.36, 4.62, 22.39], [0.01, 6.14, 24.64], [2.23, 7.63, 24.46], [-2.1, 3.08, 26.54], [-4.41, 4.4, 26.55], [0.01, 6.44, 28.83], [-2.37, 1.95, 28.81], [-4.66, 4.84, 54.55], [-2.48, 7.92, 54.55], [-2.4, 10.18, 53.58], [0.7, 1.05, 53.31], [-6.66, 8.56, 53.39], [-4.58, 7.1, 53.58], [2.88, 4.13, 53.31], [-4.48, 11.65, 53.39], [-4.55, 9.38, 52.25], [-2.39, 7.86, 51.87], [-6.73, 6.3, 52.25], [-4.57, 4.78, 51.87], [-6.82, 8.68, 50.68], [-3.58, 8.7, 50.71], [-2.5, 10.24, 50.71], [-4.64, 11.76, 50.68], [-5.76, 5.61, 50.71], [-4.68, 7.16, 50.71], [-4.72, 4.88, 49.29], [-6.89, 6.41, 49.41], [-2.54, 7.96, 49.29], [-4.71, 9.5, 49.42], [-2.51, 10.25, 48.01], [-7.95, 7.17, 48.01], [-6.86, 8.71, 48.01], [-4.68, 7.17, 48.01], [-5.77, 10.25, 48.01], [-4.68, 11.79, 48.01], [-4.68, 9.48, 46.66], [-2.51, 7.94, 46.66], [-6.86, 6.4, 46.66], [-4.68, 4.86, 46.66], [-6.86, 8.71, 45.32], [-3.6, 8.71, 45.32], [-2.51, 10.25, 45.32], [-4.68, 11.79, 45.32], [-5.77, 5.63, 45.32], [-4.68, 7.17, 45.32], [-4.68, 4.86, 43.98], [-6.86, 6.4, 43.98], [-2.51, 7.94, 43.98], [-4.68, 9.48, 43.98], [-2.51, 10.25, 42.63], [-7.95, 7.17, 42.63], [-6.86, 8.71, 42.63], [-4.68, 7.17, 42.63], [-5.77, 10.25, 42.63], [-4.68, 11.79, 42.63], [-4.68, 9.48, 41.29], [-2.51, 7.94, 41.29], [-6.86, 6.4, 41.29], [-4.68, 4.86, 41.29], [-6.86, 8.71, 39.94], [-3.6, 8.71, 39.94], [-2.51, 10.25, 39.94], [-4.68, 11.79, 39.94], [-5.77, 5.63, 39.94], [-4.68, 7.17, 39.94], [-4.68, 4.86, 38.6], [-6.86, 6.4, 38.6], [-2.51, 7.94, 38.6], [-4.68, 9.48, 38.6], [-2.51, 10.25, 37.26], [-7.95, 7.17, 37.26], [-6.86, 8.71, 37.26], [-4.68, 7.17, 37.26], [-5.77, 10.25, 37.26], [-4.68, 11.79, 37.26], [-4.7, 9.47, 35.85], [-2.52, 7.89, 35.86], [-6.88, 6.42, 35.86], [-4.66, 4.91, 35.88], [-6.86, 8.72, 34.67], [-3.56, 8.72, 34.51], [-2.43, 10.21, 34.61], [-4.67, 11.75, 34.64], [-5.78, 5.62, 34.54], [-4.73, 7.21, 34.41], [-4.67, 4.85, 33.18], [-6.92, 6.17, 33.11], [-2.48, 7.93, 33.13], [-4.49, 9.64, 33.07], [-2.42, 10.22, 31.69], [-7.92, 7.29, 32.0], [-6.67, 8.54, 32.2], [-4.57, 7.16, 31.84], [-5.83, 10.16, 31.84], [-8.21, 5.9, 30.86], [-2.48, 7.98, 30.54], [-4.63, 4.92, 30.45], [-0.3, 1.75, 54.55], [1.88, 4.83, 54.55], [1.96, 7.1, 53.58], [-3.66, 4.13, 53.31], [-2.3, 5.48, 53.39], [-0.22, 4.01, 53.58], [-1.48, 7.21, 53.31], [-0.12, 8.56, 53.39], [-0.19, 6.3, 52.25], [1.97, 4.77, 51.87], [-2.37, 3.22, 52.25], [-0.21, 1.69, 51.87], [-2.47, 5.6, 50.68], [0.78, 5.61, 50.71], [1.86, 7.16, 50.71], [-0.29, 8.68, 50.68], [-1.4, 2.53, 50.71], [-0.32, 4.08, 50.71], [-0.36, 1.79, 49.29], [-2.53, 3.33, 49.41], [1.82, 4.88, 49.29], [-0.35, 6.42, 49.42], [1.85, 7.17, 48.01], [-3.6, 4.09, 48.01], [-2.51, 5.63, 48.01], [-0.33, 4.09, 48.01], [-1.42, 7.17, 48.01], [-0.33, 8.71, 48.01], [-0.33, 6.4, 46.66], [1.85, 4.86, 46.66], [-2.51, 3.31, 46.66], [-0.33, 1.77, 46.66], [-2.51, 5.63, 45.32], [0.76, 5.63, 45.32], [1.85, 7.17, 45.32], [-0.33, 8.71, 45.32], [-1.42, 2.54, 45.32], [-0.33, 4.09, 45.32], [-0.33, 1.77, 43.98], [-2.51, 3.31, 43.98], [1.85, 4.86, 43.98], [-0.33, 6.4, 43.98], [1.85, 7.17, 42.63], [-3.6, 4.09, 42.63], [-2.51, 5.63, 42.63], [-0.33, 4.09, 42.63], [-1.42, 7.17, 42.63], [-0.33, 8.71, 42.63], [-0.33, 6.4, 41.29], [1.85, 4.86, 41.29], [-2.51, 3.31, 41.29], [-0.33, 1.77, 41.29], [-2.51, 5.63, 39.94], [0.76, 5.63, 39.94], [1.85, 7.17, 39.94], [-0.33, 8.71, 39.94], [-1.42, 2.54, 39.94], [-0.33, 4.09, 39.94], [-0.33, 1.77, 38.6], [-2.51, 3.31, 38.6], [1.85, 4.86, 38.6], [-0.33, 6.4, 38.6], [1.85, 7.17, 37.26], [-3.6, 4.09, 37.26], [-2.51, 5.63, 37.26], [-0.33, 4.09, 37.26], [-1.42, 7.17, 37.26], [-0.33, 8.71, 37.26], [-0.34, 6.36, 35.89], [1.86, 4.84, 35.88], [-2.52, 3.36, 35.83], [-0.34, 1.79, 35.93], [-2.49, 5.64, 34.55], [0.76, 5.64, 34.56], [1.82, 7.2, 34.58], [-0.33, 8.7, 34.55], [-1.42, 2.53, 34.58], [-0.29, 4.04, 34.46], [-0.36, 1.54, 33.32], [-2.42, 3.26, 33.03], [1.88, 4.95, 33.16], [-0.33, 6.42, 33.2], [1.85, 7.2, 31.88], [-3.65, 4.14, 31.85], [-2.45, 5.54, 31.82], [-0.35, 4.15, 31.88], [-1.35, 7.14, 31.76], [-0.23, 8.71, 31.84], [-0.18, 6.23, 30.6], [-0.19, 2.06, 30.78]], "relaxed_positions_A": [[-4.37, 6.65, 7.7], [-2.18, 7.9, 6.89], [-2.18, 9.22, 9.22], [-4.36, 10.77, 9.36], [-4.36, 6.19, 11.52], [-2.18, 7.74, 11.47], [-2.18, 9.25, 13.67], [-4.36, 10.79, 13.67], [-4.36, 6.17, 15.85], [-2.18, 7.71, 15.85], [-2.18, 9.25, 18.03], [-4.36, 10.79, 18.03], [-4.36, 6.17, 20.21], [-2.18, 7.71, 20.21], [-2.18, 9.25, 22.39], [-4.36, 10.79, 22.39], [-4.43, 6.16, 24.56], [-2.23, 7.66, 24.59], [-2.4, 9.27, 26.71], [-4.44, 10.94, 27.01], [-4.49, 5.66, 28.92], [-2.48, 7.41, 28.67], [-0.01, 0.49, 7.7], [-6.54, 7.9, 6.89], [-6.54, 9.22, 9.22], [0.0, 4.61, 9.36], [-0.0, 0.02, 11.52], [-6.54, 7.74, 11.47], [-6.54, 9.25, 13.67], [0.0, 4.62, 13.67], [0.0, 0.0, 15.85], [-6.54, 7.71, 15.85], [-6.54, 9.25, 18.03], [0.0, 4.62, 18.03], [-8.72, 6.17, 20.21], [-6.54, 7.71, 20.21], [2.18, 3.08, 22.39], [0.0, 4.62, 22.39], [-4.36, 12.24, 24.66], [-6.59, 7.71, 24.56], [-6.48, 9.23, 26.75], [0.01, 4.55, 26.83], [-0.17, 0.5, 29.6], [-6.53, 7.33, 28.63], [-0.01, 6.65, 7.7], [-2.18, 1.73, 6.89], [-2.18, 3.06, 9.22], [-4.36, 4.61, 9.36], [-0.0, 6.19, 11.52], [-2.18, 1.57, 11.47], [-2.18, 3.08, 13.67], [-4.36, 4.62, 13.67], [0.0, 6.17, 15.85], [-2.18, 1.54, 15.85], [-2.18, 3.08, 18.03], [-4.36, 4.62, 18.03], [0.0, 6.17, 20.21], [-2.18, 1.54, 20.21], [-2.18, 3.08, 22.39], [-4.36, 4.62, 22.39], [-0.03, 6.11, 24.63], [2.18, 7.6, 24.44], [-2.17, 3.1, 26.46], [-4.45, 4.43, 26.6], [-0.15, 6.3, 28.9], [-2.31, 1.38, 28.37], [-4.58, 4.86, 54.53], [-2.4, 7.95, 54.53], [-2.32, 10.21, 53.56], [0.78, 1.08, 53.29], [-6.58, 8.59, 53.37], [-4.5, 7.12, 53.56], [2.96, 4.16, 53.29], [-4.4, 11.68, 53.37], [-4.47, 9.41, 52.23], [-2.31, 7.89, 51.85], [-6.65, 6.33, 52.23], [-4.49, 4.81, 51.85], [-6.74, 8.71, 50.66], [-3.5, 8.73, 50.7], [-2.42, 10.27, 50.7], [-4.56, 11.79, 50.66], [-5.68, 5.64, 50.7], [-4.6, 7.19, 50.7], [-4.64, 4.91, 49.28], [-6.81, 6.44, 49.4], [-2.46, 7.99, 49.28], [-4.63, 9.53, 49.4], [-2.42, 10.28, 47.99], [-7.87, 7.2, 47.99], [-6.78, 8.74, 47.99], [-4.6, 7.2, 47.99], [-5.69, 10.28, 47.99], [-4.6, 11.82, 47.99], [-4.6, 9.51, 46.65], [-2.42, 7.97, 46.65], [-6.78, 6.43, 46.65], [-4.6, 4.88, 46.65], [-6.78, 8.74, 45.3], [-3.51, 8.74, 45.3], [-2.42, 10.28, 45.3], [-4.6, 11.82, 45.3], [-5.69, 5.66, 45.3], [-4.6, 7.2, 45.3], [-4.6, 4.88, 43.96], [-6.78, 6.43, 43.96], [-2.42, 7.97, 43.96], [-4.6, 9.51, 43.96], [-2.42, 10.28, 42.62], [-7.87, 7.2, 42.62], [-6.78, 8.74, 42.62], [-4.6, 7.2, 42.62], [-5.69, 10.28, 42.62], [-4.6, 11.82, 42.62], [-4.6, 9.51, 41.27], [-2.42, 7.97, 41.27], [-6.78, 6.43, 41.27], [-4.6, 4.88, 41.27], [-6.78, 8.74, 39.93], [-3.51, 8.74, 39.93], [-2.42, 10.28, 39.93], [-4.6, 11.82, 39.93], [-5.69, 5.66, 39.93], [-4.6, 7.2, 39.93], [-4.6, 4.88, 38.59], [-6.78, 6.43, 38.59], [-2.42, 7.97, 38.59], [-4.6, 9.51, 38.59], [-2.42, 10.28, 37.24], [-7.87, 7.2, 37.24], [-6.78, 8.74, 37.24], [-4.6, 7.2, 37.24], [-5.69, 10.28, 37.24], [-4.6, 11.82, 37.24], [-4.6, 9.5, 35.87], [-2.43, 7.92, 35.9], [-6.83, 6.47, 35.86], [-4.61, 4.95, 35.93], [-6.77, 8.74, 34.58], [-3.48, 8.76, 34.54], [-2.36, 10.25, 34.64], [-4.58, 11.8, 34.64], [-5.69, 5.64, 34.55], [-4.64, 7.24, 34.48], [-4.61, 4.89, 33.29], [-6.79, 6.26, 33.08], [-2.36, 7.96, 33.18], [-4.38, 9.58, 33.17], [-2.27, 10.21, 31.84], [-7.83, 7.29, 31.91], [-6.64, 8.68, 31.8], [-4.51, 7.16, 31.99], [-5.61, 10.29, 31.82], [-8.78, 5.54, 31.0], [-2.48, 8.03, 30.58], [-4.62, 4.96, 30.49], [-0.22, 1.78, 54.53], [1.96, 4.86, 54.53], [2.04, 7.12, 53.56], [-3.58, 4.16, 53.29], [-2.22, 5.51, 53.37], [-0.14, 4.04, 53.56], [-1.4, 7.24, 53.29], [-0.04, 8.59, 53.37], [-0.11, 6.33, 52.23], [2.05, 4.8, 51.85], [-2.29, 3.25, 52.23], [-0.13, 1.72, 51.85], [-2.39, 5.63, 50.66], [0.86, 5.64, 50.7], [1.94, 7.19, 50.7], [-0.21, 8.71, 50.66], [-1.32, 2.56, 50.7], [-0.24, 4.11, 50.7], [-0.28, 1.82, 49.28], [-2.45, 3.36, 49.4], [1.9, 4.91, 49.28], [-0.27, 6.44, 49.4], [1.93, 7.2, 47.99], [-3.51, 4.11, 47.99], [-2.42, 5.66, 47.99], [-0.25, 4.11, 47.99], [-1.34, 7.2, 47.99], [-0.25, 8.74, 47.99], [-0.25, 6.43, 46.65], [1.93, 4.88, 46.65], [-2.42, 3.34, 46.65], [-0.25, 1.8, 46.65], [-2.42, 5.66, 45.3], [0.84, 5.66, 45.3], [1.93, 7.2, 45.3], [-0.25, 8.74, 45.3], [-1.34, 2.57, 45.3], [-0.25, 4.11, 45.3], [-0.25, 1.8, 43.96], [-2.42, 3.34, 43.96], [1.93, 4.88, 43.96], [-0.25, 6.43, 43.96], [1.93, 7.2, 42.62], [-3.51, 4.11, 42.62], [-2.42, 5.66, 42.62], [-0.25, 4.11, 42.62], [-1.34, 7.2, 42.62], [-0.25, 8.74, 42.62], [-0.25, 6.43, 41.27], [1.93, 4.88, 41.27], [-2.42, 3.34, 41.27], [-0.25, 1.8, 41.27], [-2.42, 5.66, 39.93], [0.84, 5.66, 39.93], [1.93, 7.2, 39.93], [-0.25, 8.74, 39.93], [-1.34, 2.57, 39.93], [-0.25, 4.11, 39.93], [-0.25, 1.8, 38.59], [-2.42, 3.34, 38.59], [1.93, 4.88, 38.59], [-0.25, 6.43, 38.59], [1.93, 7.2, 37.24], [-3.51, 4.11, 37.24], [-2.42, 5.66, 37.24], [-0.25, 4.11, 37.24], [-1.34, 7.2, 37.24], [-0.25, 8.74, 37.24], [-0.25, 6.39, 35.92], [1.96, 4.87, 35.87], [-2.44, 3.4, 35.87], [-0.28, 1.83, 35.95], [-2.41, 5.65, 34.58], [0.87, 5.66, 34.56], [1.88, 7.24, 34.62], [-0.24, 8.74, 34.58], [-1.32, 2.55, 34.57], [-0.19, 4.08, 34.5], [-0.28, 1.67, 33.35], [-2.33, 3.29, 33.09], [1.96, 5.02, 33.16], [-0.24, 6.43, 33.24], [1.9, 7.23, 31.98], [-3.51, 4.12, 31.85], [-2.36, 5.61, 31.83], [-0.21, 4.09, 31.96], [-1.28, 7.14, 31.85], [-0.16, 8.68, 31.79], [-0.08, 6.18, 30.63], [-0.31, 1.9, 30.69]], "largest_force_eV_per_A": 0.166}, "notes_on_the_results": {"warnings": ["Alone, the slab of SrMnO₃ has states deep in its gap, as a face that isn't fully reconstructed does. Its bare levels, the dipole and the work may therefore be far from a real surface's, and so may the line-up where the crystals hardly bond.", "The joined cell has rearranged, moving an atom of O in SrMnO₃ by 2.4 Å, and another search could end elsewhere.", "Alone, the slab of SrMnO₃ has rearranged, moving an atom of O by 2.6 Å, much as in the joined cell. Its bare levels are that slab's, and the work is measured against it.", "Relaxation hadn't settled in the joined cell (0.17 eV/Å)."]}, "run_times": ["structure search with the learned potential PET-MAD and D3 (246 atoms): 758 s on 16 vCPUs (AMD EPYC).", "r²SCAN+rVV10 potentials and edges of a bulk crystal in our DFT code, 2 runs (2 to 10 atoms): 8 to 9 s each on 16 vCPUs (AMD EPYC).", "HSE06 band edges of a bulk crystal in our DFT code, 2 runs (2 to 10 atoms): 10 to 15 s each on 16 vCPUs (AMD EPYC).", "r²SCAN+rVV10 relaxation of a slab in our DFT code, 6 runs (66 to 246 atoms): 40 to 3,804 s each on 16 vCPUs (Intel Xeon).", "r²SCAN+rVV10 single point of a slab in our DFT code (246 atoms): 428 s on 60 vCPUs (Intel Xeon).", "r²SCAN+rVV10 single point of a slab in our DFT code, 2 runs (66 to 180 atoms): 68 to 238 s each on 16 vCPUs (AMD EPYC, Intel Xeon)."]}